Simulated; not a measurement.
{"series": "Pairs of As on a site of N with a defect on a site of Ga in wurtzite GaN, at the charge -2", "what_changes": "the partner", "about": "These values are gathered from the members' own records, and the series may have further members that aren't given here. A pair of members is compared in the methods that have both. The methods disagree on it if two put it in opposite orders, each by more than any stated margin, and it's otherwise too close to tell if one is within that margin. Signs are counted likewise. A percentage is null where the mean size is within the margin. Agreement between methods doesn't show that they're right.", "quantities": [{"quantity": "the relaxation volume with the Fermi level tied to the valence band's edge, in Å³", "methods_and_checks": ["Plane-wave PAW DFT, from supercells' stresses, with each method on its own lattice. Against measurements, and as a share of their mean size, HSE06 missed the volumes of 12 dopants in Si, Ge, GaAs and diamond by 20% on average, the pressure shifts of 16 levels in Si, Ge, GaAs and InP by 19%, and the traceless dipoles of 6 defects in Si and diamond by 26%, with every clear sign right. Most of those levels' shifts are largely the band's own. No other host was checked, and so no oxide or nitride."], "members": [{"member": "Li on a site of Ga", "HSE06": 16.2, "DD-r²SCAN": 16.0, "r²SCAN": 15.8, "HSEsol": 15.4}, {"member": "a vacancy of Ga", "HSE06": 9.4, "DD-r²SCAN": 9.5, "r²SCAN": 9.2}], "agreement": {"margin": 0.7, "all methods": {"on_each_member's_sign": {"agree": 2, "disagree": 0}, "on_each_pair's_order": {"agree": 1, "disagree": 0}}, "DD-r²SCAN against HSE06": {"on_each_member's_sign": {"agree": 2, "disagree": 0}, "on_each_pair's_order": {"agree": 1, "disagree": 0}, "mean_difference": -0.05, "mean_absolute_difference_as_percent_of_the_mean_size": 1.2, "mean_absolute_difference_in_changes_between_members_as_percent_of_their_mean_size": 4.4}, "r²SCAN against HSE06": {"on_each_member's_sign": {"agree": 2, "disagree": 0}, "on_each_pair's_order": {"agree": 1, "disagree": 0}, "mean_difference": -0.3, "mean_absolute_difference_as_percent_of_the_mean_size": 2.3, "mean_absolute_difference_in_changes_between_members_as_percent_of_their_mean_size": 2.9}}}]}